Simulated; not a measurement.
{"formula": "RaCaBr4", "space_group": "P2/c", "property": "orbital make-up of the electronic states", "method": {"name": "r²SCAN+rVV10, with Löwdin's projections of the states", "program": "our DFT code", "known_error": "In our tests on 61 crystals, our DFT code and VASP agreed within 0.05 eV on a centre and 1 point on a share nine times in ten, but another choice of orbitals often changes a share by 10 to 60% of itself, and typically moves a centre by 0.1 eV, or by 0.3 for an early metal's d and 0.7 for a metal's p."}, "notes": ["Our DFT code projects the states on free atoms' orbitals, made orthogonal by Löwdin's method, and our own script averages over energy, so counts and shares are approximate.", "A shell's centre is the mean energy of the middle 80% of its filled states, over all its element's atoms, and its marks are the means around their 10% and 90% points. Its count includes its share of the bonds, so a formally empty shell has one too.", "Energies are from the valence-band top, and states are counted down to −17 eV. A shell may have gaps between its marks, so its centre is a mean and needn't be a level. Weight in a distant band can pull a mark far out, and the centre too.", "The shares of the highest filled and the lowest empty state are means over any states that are degenerate with them. Those within 0.3 eV can differ, since a flatter band nearby can outweigh that state.", "The empty d shells of Ra and Ca are projected on for the shares, and not for the counts.", "The d shells of Ra and Ca are wide enough to take in part of the neighbours' states, so their weight in the filled states can be too high.", "These states are calculated without spin–orbit coupling, which would split Br 4p.", "The remaining notes are on the crystal's structure and ground state.", "Nearly all the compounds of Ra from which the hull is built are copies of like elements' compounds, so a missing competing phase is likelier than usual.", "The gap of a halide in r²SCAN+rVV10 is typically 25 to 35% too narrow, by our tests.", "With spin–orbit coupling a gap in r²SCAN+rVV10 is usually too narrow, so it needn't be nearer the real one than the gap without."], "caution": "Some of these results are doubtful; see the notes after them.", "structure": {"cell": {"a": 7.437, "b": 7.703, "c": 7.717, "beta": 100.35}, "sites": [["Ra", "2e", 0, 0.2321, 0.25], ["Ca", "2f", 0.5, 0.6678, 0.25], ["Br", "4g", 0.2595, 0.4399, 0.9917], ["Br", "4g", 0.2582, 0.0677, 0.6027]], "relaxed_in": "r²SCAN+rVV10", "starting_structure": "a guess, made by putting other elements into another crystal's structure, with its cell estimated from like compounds, by learned potentials and a fit to DFT's volumes"}, "values": {"filled_shells": {"Br 4p": {"electrons_per_atom": 5.8, "centre_eV": -1.16, "lower_mark_eV": -2.2, "upper_mark_eV": -0.3}}, "shares_within_0.3_eV_of_the_valence_band_top_percent": {"Br 4p": 96, "Ra 6d": 2, "Ca 3d": 1, "the rest": 1}, "shares_within_0.3_eV_of_the_conduction_band_bottom_percent": {"Ra 6d": 4, "Ca 3d": 3, "Br 4p": 2, "the rest": 90}, "shares_of_the_highest_filled_state_percent": {"Br 4p": 95, "Ra 6d": 2, "Ca 3d": 1, "the rest": 2}, "shares_of_the_lowest_empty_state_percent": {"Ra 6d": 3, "Ca 3d": 1, "the rest": 96}}, "ground_state": {"method": "r²SCAN+rVV10", "program": "our DFT code", "energy_above_hull_meV_per_atom": 31, "magnetic_order": "none"}, "notes_on_the_results": {"notes": ["The rest of the states lies in shells that aren't named, such as most elements' outer s, or in no orbital, as between the atoms. At the conduction-band bottom it is so large that the named shells are a poor description. Most metals' empty p shells aren't projected on, so their neighbours' counts and shares take in part of that weight."]}, "run_times": {"this_property": ["Our DFT code, r²SCAN+rVV10 single point with density of states, 2 runs (12 atoms, 4×4×4 k-mesh, 8×8×8 k-mesh for the density of states): 72 to 80 s each on 16 vCPUs (Intel Xeon).", "Of these, the runs added for the analysis of the shells (methods run: r²SCAN+rVV10) used 21 vCPU-minutes.", "Of these, the runs added for the analysis of the band edges (methods run: r²SCAN+rVV10) used 19 vCPU-minutes.", "A calculation may also rest on runs that weren't added for it."]}}